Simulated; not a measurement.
{"material": "Fd-3m LaRu₂(110) on Fm-3m PbS(110)", "family": "metals on semiconductors and insulators", "design": {"substrate": "PbS", "film": "LaRu2", "fit": 1}, "method": "One abrupt interface between two stoichiometric slabs in vacuum, at 0 K, with the film strained to the substrate. Indices are on the axes of each space group's standard setting. Each crystal was relaxed beforehand in r²SCAN+rVV10 in VASP. The learned potential PET-MAD ranked its faces and endings, and with D3 chose the arrangement, and but for magnetic metals and some other magnets set the film's thinning and inner displacements and each slab's far face, which DFT holds as they are. r²SCAN+rVV10 in our DFT code (PAW, 480 eV, dipole correction) relaxed up to 6 Å on each side of the interface, and the same atoms of each slab alone, for up to three pairs of endings. The values are those of the pair with the highest work of separation less the cost of its two cuts, which is the potential's less what the bare slabs gain in DFT. Band edges are those of the unstrained bulk crystals in HSE06, plus any spin–orbit shift, lined up by the atoms' potentials in each slab's middle, and followed to the interface along any field there. The spin–orbit shifts of PbS are HSE06's own, on that build. They're how far the whole zone's edges move, against the mean potential, when the coupling is turned on.", "check_against_measurements": {"summary": "The barriers were compared with published measurements on 249 pairs, whatever face was measured and with a pair's two barriers related by its measured gap, and were 0.45 eV off for electrons and 0.53 for holes (root mean square), with the largest misses on wide gaps. Their differences between two substrates under one metal beat predicting none, though for electrons only narrowly without the gaps of over 5 eV, but those between two metals on one substrate didn't: they were 0.44 eV off against 0.38, though 70% of those measured at 0.2 eV or more had the right sign. The works were compared with those of 62 pairs, mostly from liquid drops on ceramics or glass and then raised by 28% (the median by which the solid metals' calculated surface energies exceed their liquids' measured surface tensions), and were 0.76 J/m² too high on average, most of all on nitrides, SiC and diamond, and their differences were worse than predicting none (1.04 against 0.54 J/m²). The dipole is unchecked. Where two metals' barriers were calculated to differ by 0.65 eV or more, the measured difference was typically a third of that, so a ranking of metals is the calculation's, and may not hold in real contacts. The 25 electron barriers that were calculated at 0.6 eV or less, with 1.5 eV or more for holes, were 0.5 eV too low on average. About a fifth of the library was added after this comparison: most of its magnets, ordered alloys and semimetals, every crystal of over 24 atoms, and those with Pr, Nd or a noble gas. Eleven electron barriers with those metals, seven of them Cr's, were then 0.77 eV off, or 0.43 without Cr on BN, which was 2.2 eV too low. Three more were stopped unfinished.", "properties": {"electron barrier": {"bar": "missed, with an error in a change of substrate of 0.63 eV, against a bar of 0.40 and 1.31 for predicting no change", "least_change_taken_as_resolved": "0.65 eV"}, "hole barrier": {"bar": "missed, with an error in a change of substrate of 0.80 eV, against a bar of 0.40 and 1.71 for predicting no change", "least_change_taken_as_resolved": "0.8 eV"}}, "failed": {"a barrier's change between two metals on one substrate": "an error of 0.44 eV, against a bar of 0.40 and 0.38 for predicting no change", "work of separation": "an error in a change of 1.04 J/m², against a bar of 0.45 and 0.54 for predicting no change"}}, "known_limit": "Against measurements of liquid metals on crystals with a gap, this method's works of separation did worse than predicting no change. They are those of ideal, clean faces, and can be many times the measured ones, above all on diamond, SiC and nitrides. Our DFT code often warns that a k-mesh, which is shifted off Γ, lacks the crystal's symmetry. For 107 bulk crystals with that warning, the HSE06 gaps were within 0.1 eV of VASP's. Its effect on the slabs is untested.", "warnings": ["Nothing tests how far the two crystals would react in time, or whether this interface could be grown. Other faces, endings or oxygen contents can give very different values."], "caution": "Some of these results are doubtful; see the notes after them.", "substrate": {"formula": "PbS", "space_group": "Fm-3m", "lattice_lengths_A": [5.944, 5.944, 5.944], "face": "(110)", "cells_in_the_ending": 1, "outer_planes_before_relaxing": "PbS, PbS at 2.1 Å", "on_the_relaxed_bare_face": "each element's outermost atom lies at a depth of 0.0 Å for Pb and 0.1 Å for S", "hse06_gap_eV": 0.3, "r2scan_rvv10_gap_without_spin_orbit_coupling_eV": 0.59, "spin_orbit_coupling_included": true, "bare_ionisation_energy_eV": 4.57, "bare_electron_affinity_eV": 4.26}, "film": {"formula": "LaRu2", "space_group": "Fd-3m", "lattice_lengths_A": [7.657, 7.657, 7.657], "face": "(110)", "cells_in_the_ending": 1, "outer_planes_before_relaxing": "Ru₂, La₂Ru₂ at 1.4 Å, Ru₂ at 2.7 Å", "on_the_relaxed_bare_face": "each element's outermost atom lies at a depth of 0.0 Å for La and 0.1 Å for Ru", "note": "The lattice lengths are the unstrained crystal's, and the bare levels the strained film's.", "bare_work_function_eV": 3.5}, "fit": "2 cells of LaRu₂(110) on 3 of PbS(110), with [001] along [1-1-2], in 75.0 Å² and 126 atoms; the film is strained by −4.9% and −4.9% in the plane and +7.0% along its normal", "values": {"electron_barrier_eV": null, "hole_barrier_eV": null, "work_of_separation_J_per_m2": 2.09, "shortest_distance_across_A": 2.32, "interface_dipole_eV": null}, "standard_errors": {"work_of_separation_J_per_m2": 0.12, "electron_barrier_eV": null, "hole_barrier_eV": null, "interface_dipole_eV": null, "shortest_distance_across_A": 0.01}, "definitions": {"electron_barrier_eV": "The substrate's conduction edge less the Fermi level.", "hole_barrier_eV": "The Fermi level less the substrate's valence edge.", "work_of_separation_J_per_m2": "The energy to part the interface into two relaxed slabs, with the film still strained.", "shortest_distance_across_A": "The shortest distance between an atom of the substrate and one of the film.", "interface_dipole_eV": "How far joining raises the film's levels against the substrate's, from where a common vacuum level puts them.", "standard_errors": "Rough allowances for tied endings, a field in a slab, charge in r²SCAN's bands or a semimetal's gap on the k-mesh. They aren't statistical, and leave out the method's own error."}, "search": ["the learned potential PET-MAD, with D3's dispersion, relaxed 30 placings of 3 pairs of endings, and has a work of separation of 1.94 J/m² for this one", "PbS ends, before relaxing and in one cell of its face, in PbS, PbS at 2.1 Å", "LaRu₂ ends, before relaxing and in one cell of its face, in Ru₂, La₂Ru₂ at 1.4 Å, Ru₂ at 2.7 Å"], "other_endings": null, "bonding": "shortest distance across 2.32 Å (Ru–S, the film's atom first); contacts within 1.17 times their covalent radii and 0.7 Å of both atoms' shortest: Ru–S 9.3 per nm² at 2.32–2.43 Å, Ru–Pb 9.3 per nm² at 2.73–3.08 Å, La–S 5.3 per nm² at 2.88–3.01 Å, La–Pb 1.3 per nm² at 3.43 Å", "structure": {"cell_A": [[4.203, 5.944, 0.0], [-8.407, 5.944, 0.0], [0.0, 0.0, 50.4]], "symbols": "Pb S Pb S Pb S Pb S Pb S Pb S Pb S Pb S Pb S Pb S Pb S Pb S Pb S Pb S Pb S Pb S Pb S Pb S Pb S Pb S Pb S Pb S Pb S Pb S Pb S Pb S Pb S Pb S Pb S Pb S Pb S Pb S Pb S La La Ru Ru Ru Ru La La Ru Ru Ru Ru La La Ru Ru Ru Ru La La Ru Ru Ru Ru La La Ru Ru Ru Ru La La Ru Ru Ru Ru La La Ru Ru Ru Ru La La Ru Ru Ru Ru La La Ru Ru Ru Ru La La Ru Ru Ru Ru", "substrate_atoms": 66, "positions_from_the_learned_potential_A": [[-4.2, 6.17, 7.33], [-4.21, 8.83, 7.41], [-2.1, 8.96, 9.25], [-2.1, 5.98, 9.18], [-4.2, 6.03, 11.55], [-4.2, 8.81, 11.58], [-2.1, 8.92, 13.58], [-2.1, 5.94, 13.58], [-4.2, 5.94, 15.68], [-4.2, 8.92, 15.68], [-2.1, 8.92, 17.78], [-2.1, 5.94, 17.78], [-4.2, 5.94, 19.88], [-4.2, 8.92, 19.88], [-2.1, 8.92, 21.98], [-2.1, 5.94, 21.98], [-4.19, 5.97, 24.18], [-4.21, 8.9, 24.12], [-2.09, 8.92, 26.23], [-2.08, 5.92, 26.14], [-4.69, 6.39, 28.26], [-3.16, 8.76, 29.49], [0.0, 0.22, 7.33], [-0.0, 2.88, 7.41], [2.1, 3.02, 9.25], [-6.3, 5.98, 9.18], [-0.0, 0.08, 11.55], [0.0, 2.87, 11.58], [2.1, 2.97, 13.58], [-6.3, 5.94, 13.58], [0.0, 0.0, 15.68], [-0.0, 2.97, 15.68], [-6.3, 8.92, 17.78], [-6.3, 5.94, 17.78], [0.0, 0.0, 19.88], [-0.0, 2.97, 19.88], [2.1, 2.97, 21.98], [-6.3, 5.94, 21.98], [4.15, 5.93, 24.11], [-0.01, 2.97, 24.19], [2.1, 3.0, 26.23], [-6.39, 5.86, 26.07], [-4.56, 11.35, 28.4], [0.66, 2.83, 28.88], [0.0, 6.17, 7.33], [-0.0, 8.83, 7.41], [-2.1, 3.02, 9.25], [2.1, 5.98, 9.18], [-0.0, 6.03, 11.55], [0.0, 8.81, 11.58], [-2.1, 2.97, 13.58], [2.1, 5.94, 13.58], [-0.0, 5.94, 15.68], [-4.2, 2.97, 15.68], [-2.1, 2.97, 17.78], [2.1, 5.94, 17.78], [-0.0, 5.94, 19.88], [-4.2, 2.97, 19.88], [-2.1, 2.97, 21.98], [2.1, 5.94, 21.98], [-0.04, 5.94, 24.2], [-4.17, 2.97, 24.33], [-2.06, 3.17, 26.26], [2.12, 5.81, 26.06], [0.73, 6.69, 28.74], [-4.27, 3.49, 28.22], [-3.83, 7.22, 43.07], [-7.28, 6.81, 43.05], [2.85, 5.51, 42.81], [-3.45, 9.98, 42.81], [-5.55, 9.24, 41.51], [-5.56, 4.77, 41.51], [-3.96, 11.5, 40.01], [-2.95, 8.47, 40.02], [-5.55, 7.01, 40.16], [0.75, 2.56, 40.16], [-5.56, 4.8, 38.65], [-5.58, 9.23, 38.64], [-3.99, 7.03, 37.2], [-7.15, 7.01, 37.2], [2.84, 5.53, 37.2], [-3.47, 9.99, 37.2], [-5.57, 9.25, 35.75], [-5.57, 4.78, 35.75], [-4.03, 11.5, 34.25], [-2.98, 8.5, 34.41], [-5.6, 6.99, 34.34], [0.73, 2.54, 34.21], [-5.55, 4.86, 32.89], [-5.65, 9.14, 32.84], [-3.94, 6.87, 31.56], [-7.06, 6.9, 31.12], [2.89, 5.44, 31.4], [-3.53, 9.89, 31.5], [-5.47, 9.07, 29.83], [-5.62, 4.27, 30.06], [0.37, 4.25, 43.07], [-3.07, 3.84, 43.05], [-1.35, 8.49, 42.81], [0.75, 7.01, 42.81], [-1.35, 6.27, 41.51], [-1.36, 1.8, 41.51], [0.24, 8.53, 40.01], [1.25, 5.5, 40.02], [-1.35, 4.04, 40.16], [-3.45, 5.53, 40.16], [-1.35, 1.82, 38.65], [-1.37, 6.25, 38.64], [0.22, 4.06, 37.2], [-2.95, 4.04, 37.2], [-1.36, 8.5, 37.2], [0.74, 7.02, 37.2], [-1.36, 6.27, 35.75], [-1.37, 1.81, 35.75], [0.34, 8.56, 34.39], [1.24, 5.51, 34.29], [-1.35, 4.04, 34.18], [-3.45, 5.51, 34.38], [-1.25, 1.87, 32.74], [-1.43, 6.19, 32.83], [0.27, 4.29, 31.25], [-2.89, 3.86, 30.74], [-1.21, 8.57, 32.09], [0.8, 7.09, 31.6], [-1.56, 7.14, 30.14], [-1.14, 1.65, 30.05]], "relaxed_positions_A": [[-4.2, 6.17, 7.33], [-4.21, 8.83, 7.41], [-2.1, 8.96, 9.25], [-2.1, 5.98, 9.18], [-4.2, 6.03, 11.55], [-4.2, 8.81, 11.58], [-2.1, 8.92, 13.58], [-2.1, 5.94, 13.58], [-4.2, 5.94, 15.68], [-4.2, 8.92, 15.68], [-2.1, 8.92, 17.78], [-2.1, 5.94, 17.78], [-4.2, 5.94, 19.88], [-4.2, 8.92, 19.88], [-2.1, 8.92, 21.98], [-2.1, 5.94, 21.98], [-4.19, 5.97, 24.17], [-4.2, 8.9, 24.12], [-2.06, 8.92, 26.24], [-2.1, 5.93, 26.14], [-4.79, 6.41, 28.32], [-3.21, 8.82, 29.43], [0.0, 0.22, 7.33], [-0.0, 2.88, 7.41], [2.1, 3.02, 9.25], [-6.3, 5.98, 9.18], [-0.0, 0.08, 11.55], [0.0, 2.87, 11.58], [2.1, 2.97, 13.58], [-6.3, 5.94, 13.58], [0.0, 0.0, 15.68], [0.0, 2.97, 15.68], [-6.3, 8.92, 17.78], [-6.3, 5.94, 17.78], [0.0, 0.0, 19.88], [0.0, 2.97, 19.88], [2.1, 2.97, 21.98], [-6.3, 5.94, 21.98], [4.16, 5.94, 24.08], [-0.0, 2.97, 24.16], [2.11, 3.01, 26.14], [-6.39, 5.85, 26.06], [-4.53, 11.41, 28.3], [0.7, 2.77, 28.9], [0.0, 6.17, 7.33], [-0.0, 8.83, 7.41], [-2.1, 3.02, 9.25], [2.1, 5.98, 9.18], [-0.0, 6.03, 11.55], [0.0, 8.81, 11.58], [-2.1, 2.97, 13.58], [2.1, 5.94, 13.58], [0.0, 5.94, 15.68], [-4.2, 2.97, 15.68], [-2.1, 2.97, 17.78], [2.1, 5.94, 17.78], [0.0, 5.94, 19.88], [-4.2, 2.97, 19.88], [-2.1, 2.97, 21.98], [2.1, 5.94, 21.98], [-0.05, 5.95, 24.18], [-4.17, 2.96, 24.32], [-2.05, 3.18, 26.23], [2.11, 5.83, 26.06], [0.68, 6.72, 28.83], [-4.2, 3.49, 28.24], [-3.86, 7.32, 43.16], [-7.31, 6.91, 43.14], [2.82, 5.61, 42.91], [-3.49, 10.08, 42.91], [-5.58, 9.34, 41.61], [-5.6, 4.87, 41.61], [-4.0, 11.6, 40.11], [-2.99, 8.57, 40.12], [-5.59, 7.11, 40.26], [0.71, 2.66, 40.26], [-5.59, 4.9, 38.75], [-5.61, 9.33, 38.74], [-4.02, 7.13, 37.3], [-7.19, 7.11, 37.3], [2.8, 5.63, 37.3], [-3.5, 10.09, 37.3], [-5.6, 9.35, 35.85], [-5.61, 4.88, 35.85], [-4.08, 11.58, 34.33], [-3.06, 8.54, 34.46], [-5.7, 6.98, 34.43], [0.78, 2.64, 34.28], [-5.55, 4.92, 32.88], [-5.7, 9.25, 32.86], [-3.99, 6.96, 31.61], [-7.11, 6.9, 31.23], [2.88, 5.43, 31.2], [-3.55, 9.9, 31.46], [-5.55, 9.18, 29.8], [-5.61, 4.26, 30.06], [0.34, 4.35, 43.16], [-3.11, 3.93, 43.14], [-1.39, 8.58, 42.91], [0.72, 7.11, 42.91], [-1.38, 6.37, 41.61], [-1.39, 1.9, 41.61], [0.21, 8.63, 40.11], [1.22, 5.6, 40.12], [-1.38, 4.14, 40.26], [-3.49, 5.63, 40.26], [-1.39, 1.92, 38.75], [-1.41, 6.35, 38.74], [0.18, 4.16, 37.3], [-2.98, 4.13, 37.3], [-1.4, 8.6, 37.3], [0.7, 7.12, 37.3], [-1.4, 6.37, 35.85], [-1.4, 1.91, 35.85], [0.33, 8.64, 34.47], [1.21, 5.61, 34.32], [-1.31, 4.12, 34.24], [-3.46, 5.56, 34.45], [-1.25, 2.01, 32.78], [-1.46, 6.22, 32.86], [0.27, 4.3, 31.31], [-2.9, 3.97, 30.78], [-1.2, 8.61, 32.17], [0.86, 7.19, 31.68], [-1.62, 7.22, 30.21], [-1.11, 1.7, 30.06]], "largest_force_eV_per_A": 0.051}, "notes_on_the_results": {"warnings": ["Spin–orbit coupling may close or invert PbS's gap, so its edges may be out by a few tenths of an eV.", "The joined cell has rearranged, moving an atom of S in PbS by 1.5 Å, and another search could end elsewhere.", "The crystals have begun to react or mix, and the values include that. These atoms have lost at least half of their shortest bonds to their own crystal, and are bonded to the other: 1 Pb of PbS (from S to Ru).", "Alone, the slab of LaRu₂ has rearranged, moving an atom of La by 1.3 Å. Its bare levels are that slab's, and the work is measured against it.", "The comparison with measurements had no search of the whole zone, and took every spin–orbit shift from r²SCAN, so it doesn't test how the edges of PbS are found here.", "Another pair of endings ties with the first, in this ranking or in the potential's alone, so its values could have come first."], "why_null": "Values of electron_barrier_eV, hole_barrier_eV, interface_dipole_eV and other_endings that aren't known to be sound are left out."}, "run_times": ["structure search with the learned potential PET-MAD and D3 (126 atoms): 265 s on 16 vCPUs (Intel Xeon).", "r²SCAN+rVV10 potentials and edges of a bulk crystal in our DFT code (2 atoms): 5 s on 16 vCPUs (AMD EPYC).", "HSE06 band edges of a bulk crystal in our DFT code (2 atoms): 8 s on 16 vCPUs (AMD EPYC).", "r²SCAN+rVV10 relaxation of a slab in our DFT code, 9 runs (60 to 126 atoms): 82 to 1,198 s each on 16 vCPUs (Intel Xeon).", "r²SCAN+rVV10 single point of a slab in our DFT code, 3 runs (126 atoms): 279 to 666 s each on 60 vCPUs (AMD EPYC, Intel Xeon).", "r²SCAN+rVV10 single point of a slab in our DFT code, 4 runs (60 to 66 atoms): 203 to 369 s each on 16 vCPUs (Intel Xeon).", "HSE06 band edges of PbS, at listed points and over the zone, in our DFT code (2 atoms): 9 s on 16 vCPUs (AMD EPYC).", "HSE06 band edges of PbS over the zone, without and with spin–orbit coupling, each started from r²SCAN, in our DFT code (2 atoms): 54 s on 16 vCPUs (Intel Xeon)."]}